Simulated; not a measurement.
{"formula": "Ca2NbN3", "space_group": "C2/c", "property": "effective masses", "method": {"name": "r²SCAN without spin–orbit coupling or phonons, as the bare bands' conductivity masses, averaged over each edge's carriers at 300 K", "program": "The DFT code and BoltzTraP2 26.3.1", "known_error": "In our tests against HSE06 with spin–orbit coupling, r²SCAN's mean masses were 8% off for the electrons of 12 semiconductors and 13% off for the holes of nine, which were mostly too light."}, "notes": ["A carrier's mass is the harmonic mean over directions.", "The distance to the next band is the least at one k-point, among the states within 0.1 eV of the edge.", "Coordinates of k are in the reciprocal axes of the conventional cell.", "The remaining notes are on the crystal's structure and ground state.", "The gap in r²SCAN is typically 20 to 30% too narrow, by our tests."], "caution": "The crystal's structure or ground state is in some doubt; see the notes after the results.", "structure": {"cell": {"a": 10.343, "b": 6.724, "c": 5.949, "beta": 116.94}, "sites": [["Ca", "8f", 0.1672, 0.0837, 0.0798], ["Nb", "4e", 0, 0.4195, 0.25], ["N", "4e", 0, 0.1332, 0.25], ["N", "8f", 0.1416, 0.4385, 0.0617]], "relaxed_in": "r²SCAN", "starting_structure": "a guess, made by putting other elements into another crystal's structure, and relaxing or resizing it with learned potentials"}, "values": {"electron_mass_mₑ": 0.57, "electron_masses_by_direction_mₑ": {"at 10° from [10−1]": 0.34, "along b": 0.86, "at 23° from [101]": 0.87}, "electron_density_of_states_mass_mₑ": 0.98, "effective_density_of_conduction_states_at_300_K_per_cm3": 2.4e+19, "conduction_bottom_at": "near k = (0.56, 0, −0.3)", "distance_to_the_next_conduction_band_eV": 1.01, "hole_mass_mₑ": 0.63, "hole_masses_by_direction_mₑ": {"at 7° from [10−1]": 0.32, "at 26° from [101]": 1.2, "along b": 1.3}, "hole_density_of_states_mass_mₑ": 0.75, "effective_density_of_valence_states_at_300_K_per_cm3": 1.6e+19, "valence_top_at": "Γ", "distance_to_the_next_valence_band_eV": 0.77}, "ground_state": {"method": "r²SCAN", "program": "dft", "energy_above_hull_meV_per_atom": 17, "magnetic_order": "none"}, "notes_on_the_results": {"notes": ["The remaining notes are on the crystal's structure and ground state.", "The crystal lies 17 meV per atom above another structure of this formula, one from our own calculations in space group Cc."]}, "run_times": {"this_property": ["r²SCAN single point with band energies, 2 runs (12 atoms, 48 k-points): 7 s (bands at 1 k-point) and 16 s (bands at 88 k-points) on 4 vCPUs (AMD EPYC).", "r²SCAN single point with band energies, 4 runs (12 atoms, 48 k-points): from 8 s (bands at 257 k-points) to 15 s (bands at 293 k-points) on 16 vCPUs (AMD EPYC), summing to 44 s.", "BoltzTraP2, band interpolation and Boltzmann transport (12 atoms, 2 bands, 598 irreducible k-points): 7 s on 4 vCPUs (Intel Xeon).", "Together these used 14 vCPU-minutes."]}}